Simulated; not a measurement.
{"formula": "BiCm3Sn4O14", "space_group": "R-3m", "property": "orbital make-up of the electronic states", "method": {"name": "r²SCAN, with Löwdin's projections of the states", "program": "our DFT code", "known_error": "In our tests on 61 crystals, our DFT code and VASP agreed within 0.05 eV on a centre and 1 point on a share nine times in ten, but another choice of orbitals often changes a share by 10 to 60% of itself, and typically moves a centre by 0.1 eV, or by 0.3 for an early metal's d and 0.7 for a metal's p."}, "notes": ["Our DFT code projects the states on free atoms' orbitals, made orthogonal by Löwdin's method, and our own script averages over energy, so counts and shares are approximate.", "A shell's centre is the mean energy of the middle 80% of its filled states, over all its element's atoms, and its marks are the means around their 10% and 90% points. Its count includes its share of the bonds, so a formally empty shell has one too.", "What a shell has below the lowest energy that is counted, as in the 2s bands of N, O and F, is left out, so its count can be short.", "Energies are from the valence-band top, and states are counted down to −12 eV, or −17 for Bi 6s and Sn 5s. A shell may have gaps between its marks, so its centre is a mean and needn't be a level. Weight in a distant band can pull a mark far out, and the centre too.", "In reality the 5f states of Cm are much changed by spin–orbit coupling and by correlation, which are left out, so their figures are only a rough guide.", "The shares of the highest filled and the lowest empty state are means over any states that are degenerate with them. Those within 0.3 eV can differ, since a flatter band nearby can outweigh that state.", "The rest of the states lies in shells that aren't named, such as most elements' outer s, or in no orbital, as between the atoms. At the lowest empty state it is so large that the named shells are a poor description. Most metals' empty p shells aren't projected on, so their neighbours' counts and shares take in part of that weight.", "The d shell of Cm is wide enough to take in part of the neighbours' states, so its weight in the filled states can be too high.", "These states are calculated without spin–orbit coupling, which would split Bi 6p and Sn 5p.", "The remaining notes are on the crystal's structure and ground state.", "Nearly all the compounds of Cm from which the hull is built are copies of like elements' compounds, so a missing competing phase is likelier than usual.", "With spin–orbit coupling a gap in r²SCAN is usually too narrow, so it needn't be nearer the real one than the gap without.", "r²SCAN can choose the wrong magnetic order, or give one to a crystal that really has none."], "caution": "The crystal's structure or ground state is in some doubt; see the notes after the results.", "structure": {"cell": {"a": 7.501, "c": 18.291}, "sites": [["Bi", "3a", 0, 0, 0], ["Cm", "9d", 0.5, 0, 0.5], ["Sn", "3b", 0, 0, 0.5], ["Sn", "9e", 0.5, 0, 0], ["O", "6c", 0, 0, 0.1255], ["O", "18h", 0.1374, 0.8626, 0.6948], ["O", "18h", 0.1386, 0.8614, 0.4444]], "relaxed_in": "r²SCAN", "starting_structure": "a guess, made by putting other elements into another crystal's structure, with its cell estimated from like compounds, by learned potentials and a fit to DFT's volumes"}, "values": {"filled_shells": {"Bi 6s": {"electrons_per_atom": 1.9, "centre_eV": -8.66, "lower_mark_eV": -10.1, "upper_mark_eV": -1.2}, "Bi 6p": {"electrons_per_atom": 1.2, "centre_eV": -4.32, "lower_mark_eV": -5.3, "upper_mark_eV": -2.7}, "Cm 6d": {"electrons_per_atom": 1.1, "centre_eV": -3.47, "lower_mark_eV": -5.5, "upper_mark_eV": -1.7}, "Cm 5f": {"electrons_per_atom": 7.1, "centre_eV": -1.2, "lower_mark_eV": -2.5, "upper_mark_eV": -0.5}, "Sn 5s": {"electrons_per_atom": 0.6, "centre_eV": -6.98, "lower_mark_eV": -7.9, "upper_mark_eV": -4.6}, "Sn 5p": {"electrons_per_atom": 0.9, "centre_eV": -4.46, "lower_mark_eV": -5.9, "upper_mark_eV": -2.7}, "O 2p": {"electrons_per_atom": 5.0, "centre_eV": -3.01, "lower_mark_eV": -5.6, "upper_mark_eV": -1.4}}, "shares_within_0.3_eV_of_the_valence_band_top_percent": {"Cm 5f": 58, "O 2p": 37, "Cm 6d": 1, "Bi 6s": 1, "Sn 5p": 1, "the rest": 2}, "shares_within_0.3_eV_of_the_conduction_band_bottom_percent": {"Sn 5s": 35, "O 2p": 19, "Cm 6d": 3, "Bi 6p": 2, "Bi 6s": 2, "Sn 5p": 1, "Cm 5f": 1, "the rest": 37}, "shares_of_the_highest_filled_state_percent": {"Cm 5f": 55, "O 2p": 42, "Cm 6d": 1, "the rest": 2}, "shares_of_the_lowest_empty_state_percent": {"Sn 5s": 36, "O 2p": 17, "Cm 6d": 3, "Bi 6s": 2, "the rest": 42}, "other_spins_edge_below_the_valence_band_top_eV": 0.14, "other_spins_edge_above_the_conduction_band_bottom_eV": 0.05, "top_and_bottom_have_opposite_spins": false}, "ground_state": {"method": "r²SCAN", "program": "our DFT code", "energy_above_hull_meV_per_atom": 3, "magnetic_order": "ferrimagnetic", "kind_of_order_is_decided_in_this_method": false}, "notes_on_the_results": {"notes": ["The remaining notes are on the crystal's structure and ground state.", "The magnetic order is undecided, since the lowest states are too close to rank with confidence.", "The gap depends on the order: in r²SCAN and on the same k-points, another state, with opposed spins and no net moment, has a gap that is 0.16 eV wider.", "Without spin–orbit coupling, a wide gap in r²SCAN of an oxide of Bi is typically within about 10% of the measured edge of absorption."]}, "run_times": {"this_property": ["Our DFT code, r²SCAN single point with density of states (22 atoms, 4×4×4 k-mesh, 9×9×9 k-mesh for the density of states, spin-polarised): 3.0 min on 16 vCPUs (Intel Xeon)."]}}